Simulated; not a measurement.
{"series": "Diffusion of Ni in place of Al, with one Al vacancy, along grain boundaries of RhAl (CsCl type)", "what_changes": "the boundary", "about": "These values are gathered from the members' own records, and the series may have further members that aren't given here. A pair of members is compared in the methods that have both. The methods disagree on it if two put it in opposite orders, each by more than any stated margin, and it's otherwise too close to tell if one is within that margin. Signs are counted likewise. A percentage is null where the mean size is within the margin. Agreement between methods doesn't show that they're right.", "quantities": [{"quantity": "migration barrier in the easiest direction, in eV", "methods_and_checks": ["r²SCAN forms and saddles in the DFT code, from a learned potential's search, with the other methods as single points on those structures, scaled to their own lattices. They're at 0 K, with one defect in a small periodic cell. Each migration barrier counts from the lowest state in its own cell, so a boundary that binds the mover can have a higher one than the crystal and still carry more. A migration barrier leaves out the cost of forming the defect. Antisites weren't sought beside a guest, while one of the host's own defects stands for any small group that was found with that atom less or more. Too few measurements could be compared to pass or fail our migration barriers in conducting compounds. The mean error of r²SCAN was 1.56 eV for 3 loosely measured activation energies of guests in films of TiN (205% of their size, with all of ours too high). Such measurements disagree widely, and a film may have open gaps between its grains."], "members": [{"member": "Σ3 (112)[1-10] symmetric tilt boundary", "r²SCAN": 2.51, "PBEsol": 2.58, "RPBE": 2.31}, {"member": "Σ5 (310)[001] symmetric tilt boundary", "r²SCAN": 1.43, "PBEsol": 1.52, "RPBE": 1.33}, {"member": "Σ3 (111)[1-10] symmetric tilt boundary", "r²SCAN": 2.28, "PBEsol": 2.2, "RPBE": 1.95}], "agreement": {"margin": 0.05, "all methods": {"on_each_member's_sign": {"agree": 3, "disagree": 0}, "on_each_pair's_order": {"agree": 3, "disagree": 0}}, "PBEsol against r²SCAN": {"on_each_member's_sign": {"agree": 3, "disagree": 0}, "on_each_pair's_order": {"agree": 3, "disagree": 0}, "mean_difference": 0.0267, "mean_absolute_difference_as_percent_of_the_mean_size": 3.9, "mean_absolute_difference_in_changes_between_members_as_percent_of_their_mean_size": 15.7}, "RPBE against r²SCAN": {"on_each_member's_sign": {"agree": 3, "disagree": 0}, "on_each_pair's_order": {"agree": 3, "disagree": 0}, "mean_difference": -0.21, "mean_absolute_difference_as_percent_of_the_mean_size": 10.1, "mean_absolute_difference_in_changes_between_members_as_percent_of_their_mean_size": 21.3}}}, {"quantity": "segregation energy of the lowest state, in eV (negative where it's bound)", "methods_and_checks": ["r²SCAN forms and saddles in the DFT code, from a learned potential's search, with the other methods as single points on those structures, scaled to their own lattices. They're at 0 K, with one defect in a small periodic cell. Each migration barrier counts from the lowest state in its own cell, so a boundary that binds the mover can have a higher one than the crystal and still carry more. A migration barrier leaves out the cost of forming the defect. Antisites weren't sought beside a guest, while one of the host's own defects stands for any small group that was found with that atom less or more. Too few measurements could be compared to pass or fail our migration barriers in conducting compounds. The mean error of r²SCAN was 1.56 eV for 3 loosely measured activation energies of guests in films of TiN (205% of their size, with all of ours too high). Such measurements disagree widely, and a film may have open gaps between its grains. The perfect crystal's energy, from which a segregation energy counts, is corrected to a cell of 432 sites, by r²SCAN's change there, in every method. "], "members": [{"member": "Σ3 (112)[1-10] symmetric tilt boundary", "r²SCAN": 0.11, "PBEsol": 0.06, "RPBE": 0.11}, {"member": "Σ5 (310)[001] symmetric tilt boundary", "r²SCAN": -0.42, "PBEsol": -0.51, "RPBE": -0.37}, {"member": "Σ3 (111)[1-10] symmetric tilt boundary", "r²SCAN": -0.8, "PBEsol": -0.95, "RPBE": -0.67}], "agreement": {"margin": 0.05, "all methods": {"on_each_member's_sign": {"agree": 3, "disagree": 0}, "on_each_pair's_order": {"agree": 3, "disagree": 0}}, "PBEsol against r²SCAN": {"on_each_member's_sign": {"agree": 3, "disagree": 0}, "on_each_pair's_order": {"agree": 3, "disagree": 0}, "mean_difference": -0.0967, "mean_absolute_difference_as_percent_of_the_mean_size": 21.8, "mean_absolute_difference_in_changes_between_members_as_percent_of_their_mean_size": 11.0}, "RPBE against r²SCAN": {"on_each_member's_sign": {"agree": 3, "disagree": 0}, "on_each_pair's_order": {"agree": 3, "disagree": 0}, "mean_difference": 0.06, "mean_absolute_difference_as_percent_of_the_mean_size": 13.5, "mean_absolute_difference_in_changes_between_members_as_percent_of_their_mean_size": 14.3}}}, {"quantity": "migration barrier in the easiest direction less the perfect crystal's, in eV", "methods_and_checks": ["r²SCAN forms and saddles in the DFT code, from a learned potential's search, with the other methods as single points on those structures, scaled to their own lattices. They're at 0 K, with one defect in a small periodic cell. Each migration barrier counts from the lowest state in its own cell, so a boundary that binds the mover can have a higher one than the crystal and still carry more. A migration barrier leaves out the cost of forming the defect. Antisites weren't sought beside a guest, while one of the host's own defects stands for any small group that was found with that atom less or more. Too few measurements could be compared to pass or fail our migration barriers in conducting compounds. The mean error of r²SCAN was 1.56 eV for 3 loosely measured activation energies of guests in films of TiN (205% of their size, with all of ours too high). Such measurements disagree widely, and a film may have open gaps between its grains."], "members": [{"member": "Σ3 (112)[1-10] symmetric tilt boundary", "r²SCAN": -0.2, "PBEsol": -0.44, "RPBE": -0.36}, {"member": "Σ5 (310)[001] symmetric tilt boundary", "r²SCAN": -1.29, "PBEsol": -1.5, "RPBE": -1.34}, {"member": "Σ3 (111)[1-10] symmetric tilt boundary", "r²SCAN": -0.43, "PBEsol": -0.82, "RPBE": -0.72}], "agreement": {"margin": 0.05, "all methods": {"on_each_member's_sign": {"agree": 3, "disagree": 0}, "on_each_pair's_order": {"agree": 3, "disagree": 0}}, "PBEsol against r²SCAN": {"on_each_member's_sign": {"agree": 3, "disagree": 0}, "on_each_pair's_order": {"agree": 3, "disagree": 0}, "mean_difference": -0.28, "mean_absolute_difference_as_percent_of_the_mean_size": 43.7, "mean_absolute_difference_in_changes_between_members_as_percent_of_their_mean_size": 16.5}, "RPBE against r²SCAN": {"on_each_member's_sign": {"agree": 3, "disagree": 0}, "on_each_pair's_order": {"agree": 3, "disagree": 0}, "mean_difference": -0.167, "mean_absolute_difference_as_percent_of_the_mean_size": 26.0, "mean_absolute_difference_in_changes_between_members_as_percent_of_their_mean_size": 22.0}}}, {"quantity": "activation energy of that mover's dilute flux in the easiest direction less the perfect crystal's, in eV (with the segregation energy counted)", "methods_and_checks": ["r²SCAN forms and saddles in the DFT code, from a learned potential's search, with the other methods as single points on those structures, scaled to their own lattices. They're at 0 K, with one defect in a small periodic cell. Each migration barrier counts from the lowest state in its own cell, so a boundary that binds the mover can have a higher one than the crystal and still carry more. A migration barrier leaves out the cost of forming the defect. Antisites weren't sought beside a guest, while one of the host's own defects stands for any small group that was found with that atom less or more. Too few measurements could be compared to pass or fail our migration barriers in conducting compounds. The mean error of r²SCAN was 1.56 eV for 3 loosely measured activation energies of guests in films of TiN (205% of their size, with all of ours too high). Such measurements disagree widely, and a film may have open gaps between its grains. The perfect crystal's energy, from which a segregation energy counts, is corrected to a cell of 432 sites, by r²SCAN's change there, in every method. "], "members": [{"member": "Σ3 (112)[1-10] symmetric tilt boundary", "r²SCAN": -0.1, "PBEsol": -0.38, "RPBE": -0.25}, {"member": "Σ5 (310)[001] symmetric tilt boundary", "r²SCAN": -1.7, "PBEsol": -2.01, "RPBE": -1.72}, {"member": "Σ3 (111)[1-10] symmetric tilt boundary", "r²SCAN": -1.23, "PBEsol": -1.76, "RPBE": -1.39}], "agreement": {"margin": 0.05, "all methods": {"on_each_member's_sign": {"agree": 3, "disagree": 0}, "on_each_pair's_order": {"agree": 3, "disagree": 0}}, "PBEsol against r²SCAN": {"on_each_member's_sign": {"agree": 3, "disagree": 0}, "on_each_pair's_order": {"agree": 3, "disagree": 0}, "mean_difference": -0.373, "mean_absolute_difference_as_percent_of_the_mean_size": 37.0, "mean_absolute_difference_in_changes_between_members_as_percent_of_their_mean_size": 15.6}, "RPBE against r²SCAN": {"on_each_member's_sign": {"agree": 3, "disagree": 0}, "on_each_pair's_order": {"agree": 3, "disagree": 0}, "mean_difference": -0.11, "mean_absolute_difference_as_percent_of_the_mean_size": 10.9, "mean_absolute_difference_in_changes_between_members_as_percent_of_their_mean_size": 8.7}}}]}